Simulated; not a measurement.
{"formula": "ScSiSe3", "space_group": "R-3", "property": "effective masses", "method": {"name": "r²SCAN+rVV10 without spin–orbit coupling or phonons, as the bare bands' conductivity masses, averaged over each edge's carriers at 300 K", "program": "The DFT code and BoltzTraP2 26.3.1", "known_error": "In our tests against HSE06 with spin–orbit coupling, r²SCAN's mean masses were 8% off for the electrons of 12 semiconductors and 13% off for the holes of nine, which were mostly too light."}, "notes": ["A carrier's mass is the harmonic mean over directions.", "The distance to the next band is the least at one k-point, among the states within 0.1 eV of the edge.", "Values are capped at 50 mₑ. A heavier mass is only rough, and the interpolation's noise can make it far too light.", "Coordinates of k are in the reciprocal axes of the conventional cell.", "The remaining notes are on the crystal's structure and ground state.", "The gap in r²SCAN+rVV10 is typically 20 to 30% too narrow, by our tests."], "values": {"electron_mass_mₑ": 0.99, "electron_masses_by_direction_mₑ": {"in the ab plane": 0.66, "along c": "over 50"}, "electron_density_of_states_mass_mₑ": 4.1, "effective_density_of_conduction_states_at_300_K_per_cm3": 2.1e+20, "conduction_bottom_at": "near k = (0.66, −0.32, 0.55)", "distance_to_the_next_conduction_band_eV": 0.57, "hole_mass_mₑ": 2.1, "hole_masses_by_direction_mₑ": {"in the ab plane": 2.5, "along c": 1.6}, "hole_density_of_states_mass_mₑ": 5.1, "effective_density_of_valence_states_at_300_K_per_cm3": 2.9e+20, "valence_top_at": "zone-boundary point k = (0, 0.5, 1)", "distance_to_the_next_valence_band_eV": 0.32}, "structure": {"cell": {"a": 6.492, "c": 19.975}, "sites": [["Sc", "6c", 0, 0, 0.1664], ["Si", "6c", 0, 0, 0.4437], ["Se", "18f", -0.0004, 0.34, 0.5857]], "relaxed_in": "r²SCAN+rVV10", "starting_structure": "a guess, made by putting other elements into another crystal's structure, and relaxing or resizing it with learned potentials"}, "ground_state": {"method": "r²SCAN+rVV10", "program": "dft", "energy_above_hull_meV_per_atom": 0, "magnetic_order": "none"}, "notes_on_the_results": {"notes": ["The conduction band comes within 0.02 eV of its bottom at a point near k = (0.65, −0.33, 0.06) too.", "Electrons, whose edge lies at a point near k = (0.66, −0.32, 0.55): 0.66 mₑ in the ab plane and 140 along c, with a harmonic mean of 0.99. Their band comes within 0.02 eV of that edge at a point near k = (0.65, −0.33, 0.06). Their density-of-states mass, with all bands and valleys, is 4.08 mₑ. At the edge's own wavevector, the next band lies 0.68 eV higher. Among the states within 0.1 eV of the edge, that vertical distance falls to about 0.57 eV."]}, "run_times": {"this_property": ["r²SCAN+rVV10 single point with band energies, 2 runs (10 atoms, 50 k-points): 13 s (bands at 1 k-point) and 16 s (bands at 43 k-points) on 4 vCPUs (AMD EPYC).", "r²SCAN+rVV10 single point with band energies, 4 runs (10 atoms, 50 k-points): from 11 s to 18 s (both of those: bands at 320 k-points) on 16 vCPUs, summing to 59 s.", "BoltzTraP2, band interpolation and Boltzmann transport (10 atoms, 4 bands, 525 irreducible k-points): 5 s on 4 vCPUs (AMD EPYC).", "Together these used 18 vCPU-minutes."]}}